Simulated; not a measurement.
{"material": "amorphous Si₅₉Ta₂₈Al₁₃ oxynitride with 24% N", "family": "silicate, aluminate and oxynitride glasses", "design": {"Al": 13, "Mg": 0, "Sr": 0, "La": 0, "Y": 0, "Sc": 0, "Ta": 28, "Ti": 0, "nitrogen": 24}, "nominal_atomic_percent": {"Si": 20.68, "Ta": 9.81, "Al": 4.56, "O": 49.36, "N": 15.59}, "method": "One small cell of this glass, which a learned potential quenched from the melt. r²SCAN in the DFT code relaxed the atoms without spin, in a cell whose volume the potential had set, and HSE06 was run on the result. A gap lies between a cell's highest filled and lowest empty levels at Γ, so tail and defect states count. The formation energy is from the elements' crystals and O₂ and N₂ molecules, with no correction. The quench is many orders of magnitude faster than any real melt's, and the glass has no hydrogen or pores, so a deposited film may be denser or lighter. This composition may crystallise, unmix or lose nitrogen when it is really melted.", "check_against_measurements": "None of these values has been checked against measurements.", "atoms_in_the_cell": {"Al": 3, "N": 13, "O": 39, "Si": 17, "Ta": 8}, "shows_crystalline_order": false, "formation_energy_ev_per_atom": -2.38, "r2scan_gap_ev": 2.659, "hse06_gap_ev": 3.525, "relaxation": {"converged": true, "steps": 10, "energy_change_ev": -0.295, "largest_force_left_ev_per_angstrom": 0.029}, "structure_from_the_learned_potential": {"cubic_cell_side_angstrom": 10.453, "positions_angstrom": {"Al": [[5.557, 5.46, 5.536], [7.863, 3.014, 1.912], [7.145, 6.225, 2.991]], "N": [[5.804, 6.649, 4.201], [3.267, 8.279, 8.786], [1.739, 2.374, 0.961], [8.923, 0.237, 8.308], [4.509, 1.018, 4.589], [6.272, 9.563, 3.206], [6.247, 6.998, 1.55], [0.358, 5.14, 1.959], [1.109, 6.155, 9.388], [8.788, 7.004, 3.103], [3.658, 7.5, 1.36], [4.579, 3.963, 5.07], [6.527, 5.796, 7.043]], "O": [[6.929, 2.817, 0.468], [3.586, 8.953, 3.777], [7.984, 4.822, 2.17], [3.373, 4.53, 0.091], [2.586, 10.326, 0.615], [4.409, 2.143, 10.333], [7.113, 2.043, 3.167], [7.285, 7.889, 8.477], [5.543, 9.207, 10.406], [9.552, 2.569, 2.059], [1.875, 0.034, 4.915], [0.231, 6.648, 4.902], [8.268, 9.324, 0.204], [2.11, 0.219, 7.936], [3.813, 9.517, 6.347], [1.465, 5.231, 6.709], [6.474, 1.448, 8.671], [5.606, 6.232, 9.718], [7.533, 0.038, 5.745], [3.96, 5.63, 7.77], [0.069, 0.303, 0.037], [3.725, 2.072, 6.929], [9.108, 6.219, 8.155], [2.422, 3.154, 3.449], [2.458, 5.52, 4.309], [10.042, 9.13, 4.358], [5.673, 3.848, 8.798], [8.426, 7.479, 5.882], [9.033, 6.573, 0.337], [0.828, 0.253, 2.534], [2.262, 2.723, 8.901], [4.365, 4.83, 2.54], [10.151, 1.345, 4.622], [0.202, 3.93, 4.777], [8.968, 2.621, 6.58], [10.183, 8.42, 9.277], [6.282, 2.192, 6.005], [1.671, 8.053, 6.902], [1.126, 2.309, 6.629]], "Si": [[4.702, 2.37, 5.681], [3.463, 10.15, 4.873], [3.477, 4.321, 3.837], [9.439, 7.607, 4.558], [9.491, 9.856, 9.62], [5.479, 5.359, 8.313], [9.353, 5.92, 1.89], [1.247, 0.723, 1.031], [5.902, 2.536, 9.734], [10.313, 2.549, 5.696], [10.029, 6.801, 9.401], [2.961, 2.94, 10.339], [0.474, 0.002, 4.096], [7.866, 6.858, 7.298], [1.079, 5.339, 5.165], [2.678, 9.215, 7.475], [2.292, 1.81, 7.594]], "Ta": [[2.219, 6.5, 7.965], [4.499, 5.84, 0.948], [0.743, 3.389, 2.394], [5.142, 8.08, 3.055], [3.681, 8.929, 0.057], [6.996, 7.987, 10.369], [6.482, 0.683, 4.26], [7.79, 1.204, 7.259]]}}, "structure_relaxed_by_dft": {"cubic_cell_side_angstrom": 10.453, "positions_angstrom": {"Al": [[5.585, 5.452, 5.571], [7.843, 2.988, 1.904], [7.169, 6.218, 2.986]], "N": [[5.868, 6.645, 4.248], [3.268, 8.296, 8.737], [1.739, 2.355, 0.952], [8.936, 0.197, 8.294], [4.537, 0.998, 4.582], [6.36, 9.509, 3.309], [6.211, 7.004, 1.577], [0.403, 5.094, 1.999], [1.128, 6.168, 9.383], [8.825, 6.966, 3.123], [3.532, 7.4, 1.262], [4.593, 3.973, 5.092], [6.567, 5.791, 7.07]], "O": [[6.871, 2.841, 0.484], [3.618, 8.954, 3.709], [7.995, 4.809, 2.176], [3.401, 4.489, 0.099], [2.472, 10.262, 0.554], [4.388, 2.095, 10.275], [7.132, 2.036, 3.198], [7.289, 7.922, 8.485], [5.444, 9.213, 0.012], [9.542, 2.579, 2.06], [1.872, 0.013, 4.88], [0.259, 6.698, 4.891], [8.183, 9.317, 0.21], [2.094, 0.231, 7.908], [3.766, 9.473, 6.288], [1.411, 5.258, 6.705], [6.501, 1.465, 8.661], [5.634, 6.262, 9.735], [7.613, 0.052, 5.756], [3.996, 5.659, 7.757], [10.406, 0.354, 0.074], [3.771, 2.052, 6.939], [9.143, 6.271, 8.155], [2.463, 3.15, 3.451], [2.48, 5.537, 4.331], [10.004, 9.174, 4.36], [5.662, 3.868, 8.815], [8.425, 7.504, 5.881], [9.08, 6.505, 0.355], [0.807, 0.268, 2.521], [2.24, 2.74, 8.877], [4.371, 4.882, 2.576], [10.188, 1.403, 4.569], [0.206, 3.966, 4.75], [9.015, 2.631, 6.57], [10.192, 8.427, 9.389], [6.301, 2.156, 5.984], [1.586, 8.064, 6.953], [1.194, 2.331, 6.555]], "Si": [[4.729, 2.359, 5.679], [3.46, 10.137, 4.818], [3.475, 4.325, 3.858], [9.447, 7.638, 4.565], [9.442, 9.843, 9.656], [5.49, 5.381, 8.337], [9.383, 5.883, 1.905], [1.196, 0.722, 1.011], [5.885, 2.522, 9.711], [10.35, 2.585, 5.674], [10.04, 6.804, 9.434], [2.956, 2.912, 10.316], [0.466, 0.025, 4.082], [7.884, 6.886, 7.306], [1.08, 5.374, 5.144], [2.637, 9.223, 7.431], [2.313, 1.819, 7.571]], "Ta": [[2.201, 6.483, 7.946], [4.491, 5.826, 0.95], [0.741, 3.348, 2.413], [5.212, 8.079, 3.123], [3.566, 8.862, 0.02], [6.891, 8.022, 10.357], [6.524, 0.689, 4.305], [7.842, 1.226, 7.265]]}}, "run_times": ["a learned potential's quench at 7 K/ps in LAMMPS, 4 melts to a run, 4 runs (399 to 402 atoms): 3,149 to 3,782 s each on 4 vCPUs (AMD EPYC, Intel Xeon).", "a learned potential's quench of 6 small cells in LAMMPS (80 atoms): 224 s on 4 vCPUs (AMD EPYC).", "r²SCAN relaxation, 6 runs (80 atoms): 29 to 86 s each on 16 vCPUs (AMD EPYC, Intel Xeon).", "r²SCAN single point, 6 runs (80 atoms): 6 to 9 s each on 16 vCPUs (AMD EPYC, Intel Xeon).", "HSE06 single point, 6 runs (80 atoms): 13 to 34 s each on 16 vCPUs (AMD EPYC, Intel Xeon)."]}